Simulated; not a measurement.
{"material": "amorphous La₅₆Si₃₅Ti₉ oxide", "family": "silicate, aluminate and oxynitride glasses", "design": {"Al": 0, "Mg": 0, "Sr": 0, "La": 56, "Y": 0, "Sc": 0, "Ta": 0, "Ti": 9, "nitrogen": 0}, "nominal_atomic_percent": {"La": 20.59, "Si": 12.87, "Ti": 3.31, "O": 63.23}, "method": "One small cell of this glass, which a learned potential quenched from the melt. r²SCAN in the DFT code relaxed the atoms without spin, in a cell whose volume the potential had set, and HSE06 was run on the result. A gap lies between a cell's highest filled and lowest empty levels at Γ, so tail and defect states count. The formation energy is from the elements' crystals and O₂ and N₂ molecules, with no correction. The quench is many orders of magnitude faster than any real melt's, and the glass has no hydrogen or pores, so a deposited film may be denser or lighter. This composition may crystallise or unmix when it is really melted.", "check_against_measurements": "None of these values has been checked against measurements.", "atoms_in_the_cell": {"La": 16, "O": 50, "Si": 10, "Ti": 3}, "shows_crystalline_order": false, "formation_energy_ev_per_atom": -3.446, "r2scan_gap_ev": 3.937, "hse06_gap_ev": 5.201, "relaxation": {"converged": true, "steps": 8, "energy_change_ev": -0.123, "largest_force_left_ev_per_angstrom": 0.043}, "structure_from_the_learned_potential": {"cubic_cell_side_angstrom": 10.529, "positions_angstrom": {"La": [[2.017, 3.088, 7.35], [9.986, 8.201, 8.627], [2.356, 1.489, 0.217], [8.735, 4.231, 7.027], [7.842, 3.263, 3.198], [0.318, 6.414, 4.491], [4.789, 5.915, 5.002], [0.092, 10.459, 4.245], [2.904, 9.781, 7.388], [3.824, 1.501, 4.46], [4.231, 5.156, 9.733], [6.527, 8.14, 10.505], [5.499, 1.77, 8.552], [9.218, 1.24, 0.544], [0.268, 5.013, 0.461], [6.936, 9.52, 3.426]], "O": [[3.044, 4.53, 1.109], [7.116, 7.499, 2.08], [3.957, 4.047, 3.758], [1.552, 1.001, 8.326], [8.241, 7.227, 4.324], [6.951, 0.576, 10.178], [9.78, 4.056, 4.762], [7.104, 8.657, 6.0], [10.003, 2.1, 2.88], [7.626, 8.602, 8.437], [4.162, 7.363, 10.527], [7.016, 3.594, 8.776], [5.236, 9.612, 7.865], [4.758, 1.681, 0.471], [6.692, 5.283, 3.459], [4.912, 8.174, 4.169], [10.061, 2.277, 7.38], [3.639, 5.733, 7.238], [1.162, 7.576, 0.464], [9.72, 0.078, 9.025], [1.38, 4.642, 3.072], [2.641, 7.096, 4.427], [8.48, 0.614, 4.781], [0.173, 10.144, 6.659], [9.021, 5.191, 9.315], [5.926, 0.666, 4.886], [7.237, 2.805, 5.734], [2.972, 9.794, 9.843], [9.177, 5.646, 2.475], [1.761, 5.418, 9.012], [8.987, 9.959, 2.213], [6.842, 5.975, 6.296], [1.703, 7.692, 7.556], [6.864, 1.403, 2.189], [9.27, 6.93, 6.628], [6.541, 5.642, 10.335], [3.805, 1.551, 6.687], [5.591, 9.808, 1.461], [0.483, 2.828, 0.035], [3.062, 8.807, 2.312], [3.585, 3.032, 9.017], [0.737, 10.31, 1.053], [7.266, 0.498, 7.145], [2.8, 9.806, 4.737], [1.427, 2.055, 5.096], [1.139, 5.258, 6.491], [9.135, 8.12, 0.208], [8.171, 3.602, 0.723], [2.387, 2.375, 2.594], [0.217, 8.353, 3.253]], "Si": [[2.061, 6.112, 7.551], [7.836, 7.174, 5.93], [5.985, 0.777, 0.965], [7.806, 6.358, 2.948], [10.517, 0.775, 7.811], [2.838, 3.963, 2.583], [7.664, 4.512, 9.992], [6.761, 9.463, 7.406], [7.267, 1.202, 5.641], [3.326, 8.48, 3.883]], "Ti": [[10.318, 8.807, 1.473], [2.802, 8.446, 0.515], [0.542, 3.103, 3.898]]}}, "structure_relaxed_by_dft": {"cubic_cell_side_angstrom": 10.529, "positions_angstrom": {"La": [[1.987, 3.066, 7.391], [10.003, 8.203, 8.648], [2.357, 1.453, 0.233], [8.68, 4.213, 7.044], [7.861, 3.27, 3.201], [0.331, 6.429, 4.499], [4.773, 5.96, 5.004], [0.083, 10.488, 4.22], [2.892, 9.764, 7.371], [3.798, 1.486, 4.445], [4.263, 5.129, 9.743], [6.561, 8.127, 10.512], [5.477, 1.726, 8.572], [9.206, 1.246, 0.517], [0.308, 5.012, 0.438], [6.941, 9.522, 3.442]], "O": [[3.04, 4.556, 1.131], [7.14, 7.523, 2.104], [3.936, 4.061, 3.787], [1.519, 0.955, 8.33], [8.281, 7.236, 4.328], [6.958, 0.552, 10.196], [9.75, 4.064, 4.771], [7.123, 8.648, 5.992], [10.027, 2.133, 2.863], [7.633, 8.573, 8.435], [4.172, 7.355, 10.468], [6.964, 3.596, 8.826], [5.251, 9.611, 7.841], [4.762, 1.648, 0.465], [6.733, 5.285, 3.453], [4.883, 8.219, 4.183], [10.026, 2.259, 7.393], [3.694, 5.789, 7.254], [1.17, 7.611, 0.402], [9.68, 0.064, 9.009], [1.383, 4.659, 3.098], [2.641, 7.104, 4.403], [8.452, 0.676, 4.752], [0.146, 10.127, 6.645], [9.011, 5.176, 9.303], [5.899, 0.638, 4.925], [7.172, 2.796, 5.784], [2.992, 9.785, 9.839], [9.206, 5.685, 2.461], [1.774, 5.367, 8.964], [8.99, 9.972, 2.236], [6.873, 5.97, 6.285], [1.711, 7.678, 7.554], [6.836, 1.419, 2.204], [9.299, 6.917, 6.626], [6.562, 5.653, 10.38], [3.75, 1.544, 6.689], [5.608, 9.794, 1.487], [0.499, 2.835, 0.002], [3.037, 8.849, 2.298], [3.582, 2.997, 9.037], [0.695, 10.33, 1.026], [7.301, 0.477, 7.154], [2.748, 9.808, 4.735], [1.386, 2.05, 5.072], [1.236, 5.249, 6.432], [9.118, 8.135, 0.217], [8.187, 3.603, 0.734], [2.399, 2.386, 2.579], [0.27, 8.367, 3.24]], "Si": [[2.101, 6.107, 7.534], [7.866, 7.171, 5.928], [5.995, 0.756, 0.976], [7.83, 6.372, 2.952], [10.486, 0.752, 7.8], [2.831, 3.972, 2.596], [7.665, 4.518, 10.018], [6.782, 9.444, 7.401], [7.236, 1.191, 5.66], [3.3, 8.502, 3.865]], "Ti": [[10.303, 8.819, 1.478], [2.827, 8.425, 0.496], [0.531, 3.13, 3.907]]}}, "run_times": ["a learned potential's quench at 7 K/ps in LAMMPS, 4 melts to a run, 4 runs (397 to 400 atoms): 3,606 to 3,753 s each on 4 vCPUs (AMD EPYC).", "a learned potential's quench of 6 small cells in LAMMPS (79 atoms): 204 s on 4 vCPUs (AMD EPYC).", "r²SCAN relaxation, 6 runs (76 to 79 atoms): 33 to 76 s each on 16 vCPUs (AMD EPYC).", "r²SCAN single point, 6 runs (76 to 79 atoms): 7 to 14 s each on 16 vCPUs (AMD EPYC).", "HSE06 single point, 6 runs (76 to 79 atoms): 52 to 107 s each on 16 vCPUs (AMD EPYC)."]}